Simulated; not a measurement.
{"reaction": "Al(CH3)2Cl + Si(CH3)3(N(CH3)2) → Al(N(CH3)2)(CH3)2 + SiCl(CH3)3", "what": "Exchange of ligands in the gas: Cl on Al changes places with N(CH3)2 on the Si of Si(CH3)3(N(CH3)2).", "about": "One reaction of two uncharged molecules in the gas. The first is a precursor for atomic layer or chemical vapour deposition, a fragment of one or the product of its earlier exchanges, and the other a co-reactant, etchant, by-product or radical that it may meet. Such reactions run where doses overlap, and are only analogues of those on a surface. The reaction was listed by rule, so the same pair may react faster in another way, and its molecules may never have been made. Each is taken as a monomer, though some, such as BH3 and many of Al's, dimerise. Formulas show which atoms are joined, and no multiple bonds.", "method": {"program": "PySCF 2.15.1, in Gaussian basis sets with density fitting. Elements beyond Kr have scalar-relativistic core potentials, and lighter ones no relativity.", "search": "The learned potential OrbMol-v2 searched each molecule's shapes, conformers and spins. It sought the path from random guesses with the bonds half made, and by drawing the free molecules together, and followed each saddle down on both sides. Isomers of one complex are taken to interconvert freely.", "structures": "The lowest few forms of each molecule and the lowest path's saddles were relaxed in ωB97X-D3(BJ), in def2-TZVP with def2-SVP on C and H. So were that path's intermediates, and the reactants' complex and the deepest one where the potential binds them by over 34 kJ/mol, in one whole spin. That functional also gave the harmonic vibrations (by finite differences), the dipoles, the Mayer bond orders and the Hirshfeld charges, whose free atoms are spherical, spin-restricted Hartree–Fock ones.", "energies": "Single points on those structures in def2-TZVPD, with no counterpoise correction. ωB97M-V is the main method, and each molecule has the spin that is lowest in it. Open shells are unrestricted, and so is a singlet saddle, pair's complex or molecule with a partly filled d shell, where ωB97X-D3(BJ) finds that lower. Those states were tested for stability only in that functional, from which the others start. The d⁰ molecules of Cr, Ru and Os were tested too, unless a doubt says otherwise, but are taken as open shells only where all four functionals prefer that by 8 kJ/mol or more, since exact exchange favours it. Other singlet molecules are restricted and untested. r²SCAN has no exact exchange, and usually puts barriers too low. Spin–orbit coupling is left out, but for the levels of free O, OH and halogen atoms, which are from separate first-order PBE0 runs in our DFT code.", "CCSD(T)": "On restricted Hartree–Fock orbitals with a frozen core, in def2-TZVPP, plus MP2's change on going to def2-QZVPP. It isn't extrapolated to a complete basis. Transition metals' outer s and p shells, and the d shells of Ga to Br and In to I, are correlated in these valence bases with no counterpoise correction, which overbinds their saddles and complexes (by up to 26 kJ/mol, or 39%, in a few tests in MP2).", "thermal_terms": "Ideal gases at 1 bar, of rigid rotors with unscaled harmonic vibrations, each in one conformer. The entropy of modes under about 100 cm⁻¹ is damped by Grimme's formula. All the methods share these terms.", "rates": "Transition-state theory from the free reactants over each saddle, with Eckart's tunnelling. That is in series with their meeting, as hard spheres 5 Å across, and with the products' parting, by detailed balance with such a meeting (or for a single product, with its falling apart at kT/h). They're forward rates, in the limit of high pressure, with any complex in a steady state. An error of 10 kJ/mol changes one eightfold at 300 °C. The shared entropies' error can be tenfold too, and isn't in the spread."}, "known_errors": ["Against measurements on small molecules, ωB97M-V missed three of our five marks. Its reaction enthalpies are off by 7 kJ/mol on average (8%) in 27 cases with no transition metal, which passed, and by 20 (24%) in 14 with one, which missed. Its 16 rates of abstraction are off threefold on average, which passed. Its 12 other rates are off twentyfold, and their changes between like cases by 106%, which missed. The worst are its only two of transition metals: Ti(NMe2)4 with NH3 is ten million times too slow, for no known reason, and Fe(CO)4 with H2, which changes spin, 20,000 times too fast. Its 20 activation energies are off by 7 kJ/mol (42%), which missed. In that order CCSD(T), which lacks that Ti case, is off by 6%, 16%, elevenfold, eightfold and 21%. Four more cases have no calculated rate. Nearly all the rates are of silanes and germanes, and none is of Mo, W, Ru, Rh or Ir, nor of an exchange between centres, a silylation, an addition to an oxo or a transfer of O.", "In 47 random cases with a rate, most of them small, a separate search from other random starts gave one over ten times higher in 1 (2%), by 300,000 times, and over ten times lower in 2.", "DFT refines only the potential's lowest saddle for a stage, unless that fails. "], "molecules": {"Al(CH3)2Cl": {"spin": "singlet", "reacting_bonds": ["Al–Cl 2.11 Å, order 1.14"], "charges_e": ["Al +0.58"], "dipole_D": 2.18, "symmetry_number": 2}, "Si(CH3)3(N(CH3)2)": {"spin": "singlet", "reacting_bonds": ["Si–N 1.74 Å, order 1.07"], "charges_e": ["Si +0.41"], "dipole_D": 0.31, "symmetry_number": 1}, "Al(N(CH3)2)(CH3)2": {"spin": "singlet", "reacting_bonds": ["Al–N 1.78 Å, order 1.14"], "charges_e": ["Al +0.57"], "dipole_D": 0.17, "symmetry_number": 2}, "SiCl(CH3)3": {"spin": "singlet", "reacting_bonds": ["Si–Cl 2.08 Å, order 1.09"], "charges_e": ["Si +0.39"], "dipole_D": 2.32, "symmetry_number": 3}}, "reaction_enthalpy_at_298_K_kJ_mol": {"ωB97M-V": 18.5, "PW6B95-D3(BJ)": 16.5, "PBE0-D3(BJ)": 17.1, "r²SCAN-D4": 15.8, "CCSD(T)": 18.9, "range": "3.1 kJ/mol, 18% of their mean size", "signs": "agree"}, "of_which_zero_point_kJ_mol": 0.8, "reaction_entropy_at_298_K_J_mol_K": -18.4, "ωB97M-V_reaction_free_energy_at_1_bar_kJ_mol": {"100 °C": 25.0, "200 °C": 26.3, "300 °C": 27.6, "400 °C": 28.7}, "paths": [{"whole_spin": "singlet", "tries": 128, "path": "The lowest found. A lower one may exist.", "stages": [{"saddle_between": "the reactants' complex and the products' complex, by descents on the potential, whose saddle is like this one", "imaginary_mode_cm-1": "126i", "enthalpy_over_the_free_reactants_at_298_K_kJ_mol": {"ωB97M-V": 27.0, "PW6B95-D3(BJ)": 22.7, "PBE0-D3(BJ)": 27.2, "r²SCAN-D4": 27.7, "range": "5.0 kJ/mol, 19% of their mean size", "signs": "agree"}, "of_which_zero_point_kJ_mol": 10.4, "entropy_at_298_K_J_mol_K": -227.2, "parting": ["Al–Cl 2.35 Å, order 0.50", "Si–N 2.47 Å, order 0.30"], "forming": ["Al–N 1.88 Å, order 0.74", "Si–Cl 2.23 Å, order 0.75"], "charge_on_the_first_reactants_atoms_e": -0.02, "structure_Å": "Al 0.00 0.00 0.00; C 1.16 -0.60 1.46; H 0.82 -1.58 1.85; H 1.21 0.10 2.31; H 2.20 -0.75 1.11; C -0.56 -1.31 -1.35; H -0.14 -2.30 -1.11; H -0.22 -1.07 -2.37; H -1.66 -1.43 -1.40; Cl -1.93 0.84 1.05; C 0.89 1.96 -1.87; H 0.78 3.01 -2.23; H 0.46 1.30 -2.63; H 1.98 1.75 -1.82; N 0.24 1.78 -0.58; C 0.97 2.53 0.44; H 1.99 2.12 0.60; H 1.09 3.59 0.16; H 0.45 2.49 1.41; Si -2.15 2.41 -0.53; C -1.50 4.13 -0.26; H -2.31 4.83 -0.51; H -1.24 4.31 0.80; H -0.62 4.37 -0.87; C -2.22 1.73 -2.27; H -1.85 0.70 -2.34; H -3.26 1.75 -2.63; H -1.61 2.35 -2.95; C -3.97 2.62 -0.06; H -4.10 2.99 0.96; H -4.44 3.35 -0.75; H -4.53 1.67 -0.15"}], "lowest_complexes_found": [{"what": "the reactants' complex", "enthalpy_over_the_free_reactants_at_298_K_kJ_mol": {"ωB97M-V": -121.5, "PW6B95-D3(BJ)": -120.1, "PBE0-D3(BJ)": -117.3, "r²SCAN-D4": -117.3, "range": "4.2 kJ/mol, 4% of their mean size", "signs": "agree"}, "entropy_at_298_K_J_mol_K": -217.4, "parting": ["Al–Cl 2.17 Å, order 0.97", "Si–N 1.83 Å, order 0.82"], "forming": ["Al–N 2.04 Å, order 0.49", "Si–Cl 3.60 Å, order 0.04"], "charge_on_the_first_reactants_atoms_e": -0.32}]}], "rates": {"°C": [100, 200, 300, 400], "log10_rate_constant_cm3_per_molecule_and_s": {"ωB97M-V": [-22.0, -20.9, -20.2, -19.6], "PW6B95-D3(BJ)": [-21.4, -20.4, -19.8, -19.3], "PBE0-D3(BJ)": [-22.0, -20.9, -20.2, -19.6], "r²SCAN-D4": [-22.1, -21.0, -20.2, -19.7], "range": [0.7, 0.6, 0.4, 0.4]}, "ωB97M-V_log10_chance_per_collision": [-12.5, -11.5, -10.8, -10.2], "ωB97M-V_limited_at_300_°C_by": "a saddle", "ωB97M-V_tunnelling_factor_at_the_highest_saddle": [1.0, 1.0, 1.0, 1.0]}, "run_times": ["search over shapes, conformers and spins, with the learned potential OrbMol-v2, 4 runs (10 to 22 atoms): 28 to 74 s each on 4 vCPUs (AMD EPYC).", "ωB97X-D3(BJ) relaxations and vibrations, and single points in four functionals, in PySCF (10 atoms): 141 s on 4 vCPUs (AMD EPYC).", "ωB97X-D3(BJ) relaxations and vibrations, and single points in four functionals, in PySCF, 3 runs (14 to 22 atoms): 279 to 660 s each on 8 vCPUs (AMD EPYC, Intel Xeon).", "search for a reaction's path, with the learned potential OrbMol-v2, 2 runs (32 atoms): 1,744 to 2,116 s each on 16 vCPUs (AMD EPYC).", "ωB97X-D3(BJ) saddle search and vibrations, and single points in four functionals, in PySCF (32 atoms): 2,563 s on 16 vCPUs (AMD EPYC).", "ωB97X-D3(BJ) relaxation of a complex, its vibrations, and single points in four functionals, in PySCF (32 atoms): 4,289 s on 16 vCPUs (AMD EPYC).", "CCSD(T) in a triple-zeta basis, and MP2 in that and a quadruple-zeta one, in PySCF (10 atoms): 167 s on 8 vCPUs (AMD EPYC).", "CCSD(T) in a triple-zeta basis, and MP2 in that and a quadruple-zeta one, in PySCF (22 atoms): 2,165 s on 32 vCPUs (AMD EPYC).", "CCSD(T) in a triple-zeta basis, and MP2 in that and a quadruple-zeta one, in PySCF, 2 runs (14 to 18 atoms): 504 to 1,502 s each on 16 vCPUs (AMD EPYC)."]}